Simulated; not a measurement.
{"subject": "Segregation of N to the Σ11 (113)[1-10] symmetric tilt boundary of Ir (fcc)", "series": ["Guests at the Σ11 (113)[1-10] symmetric tilt boundary of Ir (fcc), in which the guest changes", "N at the grain boundaries of Ir (fcc), in which the boundary changes", "N at the Σ11 (113)[1-10] symmetric tilt boundary of fcc metals, in which the host changes"], "method": "Plane-wave PAW r²SCAN in our DFT code, at a cutoff of 570 eV, with no spin–orbit coupling, zero-point energy or entropy. The periodic cell has 154 sites and one guest for every 0.86 nm² of the boundary, 9.0 Å from its images. Its size is fixed, and its second boundary, whose atoms are held, is 12.9 Å away. The learned potential PET-MAD proposed forms at the boundary from 46 starts. r²SCAN relaxed 7 of those forms, mostly the likeliest to be lowest. The perfect crystal, in a cell of 108 sites, was searched likewise. The starts had the guest both on sites and in holes, and an atom that it replaces goes to the perfect crystal. A guest beside a vacancy wasn't tried, and a large one may lie lower there. Relaxations ran to 0.015 eV/Å, looser than the program's default, on 4 k-points with a Gaussian smearing of 0.25 eV. Each energy is a single point on 28 k-points, at a smearing of 0.15 eV, with a search for lower electronic states, extrapolated to no smearing. In those the program solves a few k-points and interpolates to the rest, which isn't its default, and the search's trials take a coarser mesh. The other cells' meshes are about as dense. The other methods are such single points on r²SCAN's lowest structures, scaled to their own volume of Ir: PBEsol (480 eV, lengths × 0.9959) and RPBE (480 eV, lengths × 1.011). Neighbours are an element's atoms up to 1.25 times as far as its nearest. A segregation energy is a form's energy less that of the guest's lowest form in the perfect crystal, so a negative one means that the boundary binds it. Whether the guest would dissolve or precipitate isn't tested.", "known_errors": "In our tests on 14 cases in metals, twice the area moved the lowest segregation energy by 0.04 eV on average (6% of the mean size, and at most 0.20 eV), and the change in the work of separation by 0.05 eV on average (5% of the mean size, and at most 0.39 eV). Harder searches on other potentials found a form over 0.05 eV lower, in the bulk or at the boundary, in none of 40 random cases, and on the faces in 1 of 40.", "lab_check": "This sort missed its lab check, of segregation energies in metals. Differences between guests' enthalpies in one metal were off by 0.43 eV, or 139% of their measured size. The median of three of our higher-energy boundaries stood for a polycrystal. Ours is the lowest site's energy at 0 K, while a measurement is made hot, and averages over many sites.", "clean_boundary": {"method": "r²SCAN", "crystal": "fcc", "sigma": 11, "disorientation_deg": 50.48, "energy_J_m2": 0.605, "excess_volume_A": 0.13, "work_of_separation_J_m2": 5.66, "roomiest_hole_radius_A": 2.08, "roomiest_hole_radius_in_the_bulk_A": 1.92, "repeat_in_coincidence_cells": 1, "found_by": "A search of 2,755 trials on interatomic potentials, ranked by the learned PET-MAD, varied the grains' slide, the boundary's number of atoms and its repeat, at the crystal's composition. r²SCAN relaxed the lowest candidates, and this is the lowest of those that ended soundly, or the simplest that ties with it."}, "in_the_perfect_crystal": [{"form": "interstitial", "r²SCAN": {"nearest_site_of_the_clean_cell_A": 1.66, "guest_to_neighbours_A": {"Ir": [1.9, 1.9, 1.9, 1.9]}, "guest_Voronoi_volume_A3": 10.3, "largest_move_of_the_host_A": 0.24, "guest_Bader_charge_e": -0.93}}, {"form": "in place of Ir", "r²SCAN": {"site_without_the_guest": {"neighbours": "12 Ir at a mean 2.72 Å", "Voronoi_volume_A3": 14.2}, "guest_off_that_site_A": 1.07, "guest_to_neighbours_A": {"Ir": [1.96, 1.96, 1.96]}, "guest_Voronoi_volume_A3": 13.2, "largest_move_of_the_host_A": 0.06, "guest_Bader_charge_e": -0.76, "above_the_lowest_eV": 0.93}}], "at_the_boundary": [{"form": "interstitial, on the plane", "such_places_per_nm2": 8.16, "r²SCAN": {"nearest_site_of_the_clean_cell_A": 1.58, "guest_to_neighbours_A": {"Ir": [1.95, 2.03, 2.03, 2.03, 2.03]}, "guest_Voronoi_volume_A3": 10.0, "largest_move_of_the_host_A": 0.37, "guest_Bader_charge_e": -0.99, "segregation_energy_eV": -0.5}}, {"form": "interstitial, 1.4 Å from the plane", "such_places_per_nm2": 16.32, "r²SCAN": {"nearest_site_of_the_clean_cell_A": 1.63, "guest_to_neighbours_A": {"Ir": [1.91, 1.91, 1.93, 1.93]}, "guest_Voronoi_volume_A3": 10.7, "largest_move_of_the_host_A": 0.29, "guest_Bader_charge_e": -0.92, "segregation_energy_eV": -0.45}}, {"form": "interstitial, 0.9 Å from the plane", "such_places_per_nm2": 16.32, "r²SCAN": {"nearest_site_of_the_clean_cell_A": 1.62, "guest_to_neighbours_A": {"Ir": [1.9, 1.91, 1.92, 1.94]}, "guest_Voronoi_volume_A3": 10.3, "largest_move_of_the_host_A": 0.28, "guest_Bader_charge_e": -0.92, "segregation_energy_eV": -0.35}}, {"form": "interstitial, 3.8 Å from the plane", "such_places_per_nm2": 16.32, "r²SCAN": {"nearest_site_of_the_clean_cell_A": 1.65, "guest_to_neighbours_A": {"Ir": [1.91, 1.91, 1.91, 1.92]}, "guest_Voronoi_volume_A3": 10.3, "largest_move_of_the_host_A": 0.28, "guest_Bader_charge_e": -0.93, "segregation_energy_eV": -0.16}}, {"form": "interstitial, 3.2 Å from the plane", "such_places_per_nm2": 16.32, "r²SCAN": {"nearest_site_of_the_clean_cell_A": 1.66, "guest_to_neighbours_A": {"Ir": [1.91, 1.91, 1.91, 1.91]}, "guest_Voronoi_volume_A3": 10.3, "largest_move_of_the_host_A": 0.25, "guest_Bader_charge_e": -0.93, "segregation_energy_eV": -0.16}}, {"form": "interstitial, 2.1 Å from the plane", "such_places_per_nm2": 16.32, "r²SCAN": {"nearest_site_of_the_clean_cell_A": 1.63, "guest_to_neighbours_A": {"Ir": [1.9, 1.9, 1.9, 1.91]}, "guest_Voronoi_volume_A3": 10.4, "largest_move_of_the_host_A": 0.28, "guest_Bader_charge_e": -0.92, "segregation_energy_eV": -0.03}}], "lowest_form": {"segregation_energy_eV": {"r²SCAN": -0.5, "PBEsol": -0.61, "RPBE": -0.43}, "agreement": "The methods agree on the sign. In r²SCAN, PBEsol and RPBE the boundary binds the guest. They span 0.18 eV, or 30% of the largest.", "second_code": "On the same structures and the relaxations' k-points, VASP's r²SCAN differs from our DFT code's by +0.002 eV, or 0.4% of the value."}, "cohesion": {"method": "The cell is parted at the weakest cut that was found for the clean boundary (others may be as weak) by 13 Å of vacuum, with a dipole correction, and relaxed. The change in the work of separation is the guest's energy on the faces less that in its lowest form at the boundary (Rice and Wang's measure), so a positive one strengthens it and a negative one embrittles it. This is ideal brittle parting, with no plasticity, and it matters only as far as the guest gathers there. r²SCAN relaxed 3 of the potential's forms on the faces.", "lab_check": "This sort passed its lab check, of the sign of a guest's effect on cohesion in metals. Most of those measurements are loose, and the size of the change is unchecked.", "with_the_guest_in_its_lowest_form_on_or_just_under_either_face": {"form": "added, 1.3 Å beyond the outermost plane of a face", "r²SCAN": {"guest_to_neighbours_A": {"Ir": [1.83, 1.83]}, "largest_move_of_the_host_A": 0.19, "guest_Bader_charge_e": -0.72, "change_in_work_function_eV": 0.2, "segregation_energy_eV": -3.38}, "change_in_work_of_separation_eV_per_guest": {"r²SCAN": -2.89, "PBEsol": -2.91, "RPBE": -2.96}, "at_this_coverage": {"r²SCAN": {"J_m2": -0.54, "percent_of_the_clean_work": -9.5}}, "agreement": "The methods agree on the sign. In r²SCAN, PBEsol and RPBE it lowers the work of separation of the boundary. They span 0.07 eV, or 2% of the largest."}, "with_the_guest_left_where_that_cut_finds_it": {"form": "added, 1.3 Å beyond the outermost plane of a face", "r²SCAN": {"guest_to_neighbours_A": {"Ir": [1.83, 1.83]}, "largest_move_of_the_host_A": 0.19, "guest_Bader_charge_e": -0.72, "change_in_work_function_eV": 0.18, "segregation_energy_eV": -3.37}, "change_in_work_of_separation_eV_per_guest": {"r²SCAN": -2.88, "PBEsol": -2.91, "RPBE": -2.96}, "at_this_coverage": {"r²SCAN": {"J_m2": -0.54, "percent_of_the_clean_work": -9.5}}, "agreement": "The methods agree on the sign. In r²SCAN, PBEsol and RPBE it lowers the work of this parting, which isn't the easiest. They span 0.08 eV, or 3% of the largest."}}, "structure": {"about": "The lowest form at the boundary, relaxed in r²SCAN, in Å, from the guest outwards. The boundary is normal to z.", "cell": [[9.516, -4.509, 0.0], [0.0, 9.017, 0.0], [0.0, 0.0, 25.764]], "atoms": "N 0.00 0.00 0.00; Ir 0.00 -1.95 0.00; Ir -1.45 0.50 1.32; Ir 1.45 0.50 -1.32; Ir 1.46 0.50 1.32; Ir -1.46 0.50 -1.32; Ir -2.73 -1.61 0.00; Ir 2.73 -1.61 0.00; Ir -1.37 2.95 0.00; Ir 1.37 2.95 0.00; Ir 1.36 -2.02 -2.36; Ir -1.36 -2.02 -2.36; Ir -1.36 -2.02 2.36; Ir 1.36 -2.02 2.36; Ir 0.00 2.48 2.38; Ir 0.00 2.48 -2.38; Ir 0.00 0.02 -3.58; Ir 0.00 0.02 3.58; Ir 4.08 0.46 -1.30; Ir -4.08 0.46 1.30; Ir 4.09 0.45 1.30; Ir -4.09 0.46 -1.30; Ir 0.00 -4.12 -1.33; Ir 0.00 -4.12 1.33; Ir 2.74 2.52 -2.37; Ir -2.74 2.51 2.37; Ir 2.74 2.51 2.37; Ir -2.74 2.52 -2.37; Ir 2.72 0.03 -3.57; Ir -2.72 0.03 -3.57; Ir -2.72 0.03 3.58; Ir 2.72 0.03 3.58; Ir -4.08 2.94 0.00; Ir 2.72 -4.05 -1.30; Ir 2.73 -4.06 1.30; Ir 4.07 -2.01 -2.35; Ir 4.07 -2.01 2.36; Ir -4.07 -2.01 -2.35; Ir -4.07 -2.01 2.35; Ir 0.00 -2.42 -4.70; Ir 0.00 -2.42 4.70; Ir 1.36 2.09 -4.70; Ir -1.36 2.09 -4.70; Ir 1.36 2.09 4.71; Ir -1.36 2.09 4.71; Ir -2.73 4.96 1.30; Ir -2.73 4.96 -1.30; Ir 1.36 -4.48 -3.57; Ir 1.36 -4.48 3.57; Ir -1.36 4.54 -3.57; Ir -1.36 4.54 3.57; Ir 2.72 -2.41 -4.71; Ir -2.72 -2.41 -4.71; Ir 2.72 -2.42 4.71; Ir -2.72 -2.42 4.71; Ir 1.36 -0.37 -5.87; Ir -1.37 -0.37 -5.87; Ir 1.36 -0.37 5.87; Ir -1.36 -0.37 5.87; Ir 4.08 2.09 -4.71; Ir 4.08 2.09 4.71; Ir -4.08 2.09 -4.71; Ir -4.08 2.09 4.71; Ir 4.08 -4.47 -3.57; Ir 4.08 -4.47 3.57; Ir -4.08 4.54 -3.57; Ir -4.08 4.54 3.57; Ir 4.08 -0.37 -5.89; Ir -4.09 -0.37 -5.88; Ir 4.09 -0.37 5.89; Ir -4.09 -0.37 5.89; Ir 0.00 4.14 -5.87; Ir 0.00 4.14 5.88; Ir 0.00 1.68 -7.02; Ir 0.00 1.68 7.03; Ir 4.08 -6.08 0.00; Ir -2.72 4.14 5.88; Ir -2.72 4.14 -5.88; Ir -1.36 -2.83 -7.02; Ir 1.36 -2.83 -7.02; Ir -1.36 -2.83 7.03; Ir 1.36 -2.83 7.03; Ir 2.72 1.68 -7.02; Ir -2.72 1.68 -7.02; Ir 2.72 1.68 7.03; Ir -2.72 1.68 7.03; Ir 2.72 -4.88 -5.88; Ir 2.72 -4.88 5.88; Ir 0.00 -0.79 -8.19; Ir 0.00 -0.79 8.19; Ir 4.08 -2.83 -7.03; Ir 4.08 -2.83 7.03; Ir 2.72 -0.79 -8.19; Ir -2.72 -0.79 -8.19; Ir 2.72 -0.79 8.19; Ir -2.72 -0.79 8.20; Ir 1.36 3.72 -8.19; Ir -1.36 3.72 -8.19; Ir 1.36 3.72 8.20; Ir -1.36 3.72 8.20; Ir 1.36 1.27 -9.33; Ir -1.36 1.27 -9.33; Ir -1.36 1.27 9.33; Ir 1.36 1.27 9.33; Ir 0.00 -3.24 -9.33; Ir 0.00 -3.24 9.33; Ir -4.08 3.72 -8.20; Ir -4.08 3.72 8.20; Ir -4.08 6.19 7.03; Ir -4.08 6.19 -7.02; Ir 2.71 -3.24 -9.33; Ir 2.72 -3.24 9.33; Ir 4.08 1.27 -9.33; Ir -4.08 1.27 -9.33; Ir 4.08 1.27 9.33; Ir -4.08 1.27 9.33; Ir 4.07 -5.30 -8.20; Ir 4.08 -5.30 8.20; Ir -1.36 -1.19 -10.54; Ir 1.36 -1.19 -10.54; Ir -1.36 -1.19 10.54; Ir 1.36 -1.19 10.54; Ir 0.00 3.32 -10.54; Ir 0.00 3.32 10.54; Ir -2.72 5.78 -9.33; Ir -2.72 5.78 9.33; Ir -4.08 -1.19 -10.54; Ir 4.08 -1.19 -10.54; Ir -4.08 -1.19 10.55; Ir 4.08 -1.19 10.55; Ir -2.72 3.32 -10.54; Ir -2.72 3.32 10.54; Ir 0.00 0.85 -11.59; Ir 0.00 0.85 11.59; Ir 2.72 0.85 -11.59; Ir -2.72 0.85 -11.59; Ir 2.72 0.85 11.59; Ir -2.72 0.85 11.59; Ir 1.36 -3.66 -11.59; Ir -1.36 -3.66 -11.59; Ir 1.36 -3.66 11.59; Ir -1.36 -3.66 11.59; Ir 2.72 -5.70 -10.54; Ir 2.72 -5.70 10.54; Ir 4.08 -3.66 -11.59; Ir 4.08 -3.66 11.59; Ir 0.00 -1.63 -12.88; Ir 2.72 -1.63 -12.88; Ir -2.72 -1.63 -12.88; Ir 1.36 2.88 -12.88; Ir -1.36 2.88 -12.88; Ir -4.08 5.36 -11.59; Ir -4.08 5.36 11.59; Ir -4.08 2.88 -12.88; Ir 4.08 -6.14 -12.88"}, "run_times": ["relaxations with the learned potential PET-MAD, which propose the guest's sites, 3 runs (108 to 154 atoms): 73 to 205 s each on 16 vCPUs (AMD EPYC).", "r²SCAN relaxation in our DFT code, 3 runs (108 to 109 atoms): 135 to 290 s each on 8 vCPUs (AMD EPYC).", "r²SCAN single point, with a search for lower electronic states, in our DFT code (108 atoms): 302 s on 16 vCPUs (AMD EPYC).", "r²SCAN single point, with a search for lower electronic states, in our DFT code, 6 runs (109 to 155 atoms): 39 to 125 s each on one H200.", "r²SCAN single point, with a search for lower electronic states, in our DFT code, 6 runs (108 to 155 atoms): 45 to 132 s each on one H100.", "PBEsol stresses of the perfect crystal, for its lattice, in our DFT code (1 atoms): 5 s on 16 vCPUs (AMD EPYC).", "PBEsol single point, with a search for lower electronic states, in our DFT code, 2 runs (109 to 155 atoms): 26 to 54 s each on one H100.", "PBEsol single point, with a search for lower electronic states, in our DFT code, 5 runs (108 to 155 atoms): 21 to 47 s each on one H200.", "RPBE stresses of the perfect crystal, for its lattice, in our DFT code (1 atoms): 5 s on 16 vCPUs (AMD EPYC).", "RPBE single point, with a search for lower electronic states, in our DFT code, 5 runs (108 to 155 atoms): 22 to 44 s each on one H200.", "r²SCAN relaxation in our DFT code, 3 runs (154 to 155 atoms): 14 to 16 s each on one H100.", "r²SCAN relaxation in our DFT code, 11 runs (154 to 155 atoms): 13 to 25 s each on one H200.", "RPBE single point, with a search for lower electronic states, in our DFT code, 2 runs (154 to 155 atoms): 51 to 58 s each on one H100."]}